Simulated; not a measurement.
{"series": "Thermal ALD from Ni(Me-amd)2 and SiH3Cl", "what_changes": "the film or its face", "about": "These values are gathered from the members' own records, and the series may have further members that aren't given here. A pair of members is compared in the methods that have both. The methods disagree on it if two put it in opposite orders, each by more than any stated margin, and it's otherwise too close to tell if one is within that margin. Signs are counted likewise. A percentage is null where the mean size is within the margin. Agreement between methods doesn't show that they're right.", "quantities": [{"quantity": "the lowest temperature at which the precursor by itself goes on depositing its metal, or a carbide, nitride, oxide or phosphide of it, in K", "methods_and_checks": ["Our own mean-field simulations of thermal ALD on one face of the film, every 25 °C from 50 to 650 °C, with rate constants from plane-wave DFT: rev-vdW-DF2's structures and vibrations, and each functional's single points. Doses are 10 Pa of the precursor for 2 s and 100 Pa of each co-reactant for 10 s. optB88-vdW is close kin to rev-vdW-DF2, and RPBE has no dispersion, which can give a molecule a false barrier to landing. The model has only the film's own surface and buries free carbon only where a quantity says so, so it can miss the decomposition that ends a real window. It assumes that by-products never return, so that an uphill cycle can run, that a dose of Si or B limits itself, and that just one layer of a compound film can react in a cycle, and mixes freely. It also assumes that H and a co-reactant's own species don't crowd the precursor's, though in DFT's layers they do. Many windows rest on that, so a note gives rev-vdW-DF2's value with shared crowding where it differs. Each cycle has its own list of steps, whose choice can change a carbon-bearing precursor's growth hundreds of times, and decide whether there is any. A full layer can jam, since a step's products need their whole size in it, which can give a false lack of growth. Growth can be very sensitive to those sizes: making one residue 7% smaller cut one cycle's a hundredfold, and giving fragments that differ only in H their own sizes, in place of one, moved some onsets by over 200 K, in several functionals alike. Growth counts as the film's where it's near its composition, the precursor doesn't go on depositing with its residues, and no one foreign solid stays favoured, with over one atom a nm² of its foreign elements on the face, through all the doses (in unlimited growth, the precursor's) of the last cycle, or of most of the last ones where they swing. One usually is after some dose, so a real film may be impure. Growth doesn't count as self-limited where a longer dose of the precursor, or of a co-reactant with Al or Zn, was found to raise the deposit steeply, to several layers. All four functionals put every checked deposition from a halide, a carbonyl or RuO4 too far uphill, by about half of its enthalpy's mean size, so a lack of growth, or etching, may be false even where they agree. This model missed our pass mark against published processes (70% of each outcome right, and temperatures within 50 K, better than guessing their median and 75% in order). So did an earlier version, whose cases guided its changes. It ran at its own doses, on flat faces, and is fitted to no case, but wasn't built blind to any. Growth counted, self-limited or not, at any temperature that the paper tried, unless one foreign solid stayed favoured. The figures are rev-vdW-DF2's. Its new cases are too few for a pass. Of 6 processes that grew the metal, it grew it in 3, but all of those are just old cases with one more dose. In 6 that grew an oxide or a nitride, it grew no metal, but nothing else either. For 7 precursors, its temperatures of decomposition were a mean 219 K from the published ones (42% of the absolute temperature; +162 K with its sign), or 120 K (23%; +40 K) if their carbon can become graphite, against 85 K for guessing their median. Many of the published ones are only upper bounds, and one is disputed. On the old cases, which are no test of the changes, it grew the metal in 19 of the 24 that did (RPBE in 4, and rev-vdW-DF2 in 2 if every adsorbate crowds every other), and wrongly in 3 of the 11 that didn't. It was off by 78 K (16%; +58 K) in 18 lowest reported temperatures of growth, against 47 K for guessing, and by 267 K (50%; +255 K) in 8 of decomposition, or 126 K (24%; +37 K) with graphite, against 86 K. Temperatures outside 50 to 650 °C count as those ends, and without graphite 9 of the 15 precursors didn't decompose below 650 °C. Most of the processes that grew the metal burn the ligands of Ru, Rh or Ir, and none confirms the model's growth from a chloride, or of a silicide or an aluminide. The model also missed our pass mark on published processes for Co, Cu, Ni, Pt, W and four nitrides, with no silicide or aluminide among them. They were listed beforehand, but the model was then changed after runs on closely related cycles, and a few weren't calculated. In rev-vdW-DF2 it grew the metal in 13 of 15 that did (7 if every adsorbate crowds every other, and 4 in RPBE), though two of those were only a Cu precursor's own decomposition. The count stayed at 13 until more of nitrogen's steps were added, which made it 14, but that came after these results had been seen, so the gain is no test. It grew the metal in just 2 of 12 more that had been set aside as poorer tests. It grew a conducting nitride in 2 of 10 that did, and only from 450 °C. Of 28 that gave an oxide, another nitride or nothing, it wrongly grew the conductor in 11 (4 with that crowding), and nothing in 14. With O₂ or O₃ as the only co-reactant, all 12 processes of Co, Cu, Ni and W really gave oxides, but it gave the metal in 7. It was off by a mean 122 K (23% of the absolute temperature; +89 K with its sign) in 11 lowest reported temperatures of growth, most of all on the nitrides, against 79 K for guessing their median. In 11 temperatures of decomposition, many only bounds and none on Cu or Ni, it was off by 264 K (51%; +264 K), or 135 K (26%; +84 K) with graphite, against 66 K. Those figures count as 650 °C the 2 that didn't grow below that, and the 7 that didn't decompose (1 with graphite)."], "members": [{"member": "NiSi(010)", "note": "Any metal from the precursor by itself grows at this compound face's rates, though it would soon cover the face, so such growth may be false. As the precursor lands, a ligand already lets go of much of its hold on the metal, so its binding includes that, and its first barriers aren't those of the whole molecule. Whether a search finds such a form is partly chance, and can make similar precursors' binding differ by over 2 eV. The precursor's carbon has no sink in the model's main runs, so any that stays shuts the face, and limits the growth by assumption. A lack of deposition by the precursor alone, or a window's upper end, is therefore no sign that it's stable. In the other limit, if its carbon can also become graphite with no barrier, which may be too easy, the precursor alone first goes on depositing at 175 °C in rev-vdW-DF2. Only bare C atoms and chains become graphite, so any other fragments can jam the face, and delay that by over 100 K. Near or below the simulated amounts of Ni*, DFT's layers rebuild the face or react, so their saturation is unsure, and a real face may go on reacting.", "rev-vdW-DF2": 448.0, "r²SCAN+rVV10": 473.0, "optB88-vdW": 448.0, "RPBE": 423.0}, {"member": "NiSi(111)", "note": "With shared crowding, 448 K. Any metal from the precursor by itself grows at this compound face's rates, though it would soon cover the face, so such growth may be false. As the precursor lands, a ligand already lets go of much of its hold on the metal, so its binding includes that, and its first barriers aren't those of the whole molecule. Whether a search finds such a form is partly chance, and can make similar precursors' binding differ by over 2 eV. The precursor's carbon has no sink in the model's main runs, so any that stays shuts the face, and limits the growth by assumption. A lack of deposition by the precursor alone, or a window's upper end, is therefore no sign that it's stable. In the other limit, if its carbon can also become graphite with no barrier, which may be too easy, the precursor alone first goes on depositing at 150 °C in rev-vdW-DF2. Only bare C atoms and chains become graphite, so any other fragments can jam the face, and delay that by over 100 K.", "rev-vdW-DF2": 423.0, "r²SCAN+rVV10": 423.0, "optB88-vdW": 448.0, "RPBE": 523.0}, {"member": "NiSi₂(111)", "note": "With shared crowding, 748 K. Any metal from the precursor by itself grows at this compound face's rates, though it would soon cover the face, so such growth may be false. As the precursor lands, a ligand already lets go of much of its hold on the metal, so its binding includes that, and its first barriers aren't those of the whole molecule. Whether a search finds such a form is partly chance, and can make similar precursors' binding differ by over 2 eV. The precursor's carbon has no sink in the model's main runs, so any that stays shuts the face, and limits the growth by assumption. A lack of deposition by the precursor alone, or a window's upper end, is therefore no sign that it's stable. In the other limit, if its carbon can also become graphite with no barrier, which may be too easy, the precursor alone first goes on depositing at 325 °C in rev-vdW-DF2. Only bare C atoms and chains become graphite, so any other fragments can jam the face, and delay that by over 100 K. Near or below the simulated amounts of Ni*, DFT's layers rebuild the face or react, so their saturation is unsure, and a real face may go on reacting.", "rev-vdW-DF2": 598.0, "r²SCAN+rVV10": 623.0, "optB88-vdW": 573.0, "RPBE": 673.0}, {"member": "δ-Ni₂Si(100)", "note": "Perhaps lower in rev-vdW-DF2, r²SCAN+rVV10, optB88-vdW and RPBE. Any metal from the precursor by itself grows at this compound face's rates, though it would soon cover the face, so such growth may be false. As the precursor lands, a ligand already lets go of much of its hold on the metal, so its binding includes that, and its first barriers aren't those of the whole molecule. Whether a search finds such a form is partly chance, and can make similar precursors' binding differ by over 2 eV. The precursor's carbon has no sink in the model's main runs, so any that stays shuts the face, and limits the growth by assumption. A lack of deposition by the precursor alone, or a window's upper end, is therefore no sign that it's stable. In the other limit, if its carbon can also become graphite with no barrier, which may be too easy, the precursor alone first goes on depositing at 50 °C in rev-vdW-DF2. Only bare C atoms and chains become graphite, so any other fragments can jam the face, and delay that by over 100 K.", "rev-vdW-DF2": 323.0, "r²SCAN+rVV10": 323.0, "optB88-vdW": 323.0, "RPBE": 323.0}], "agreement": {"margin": 25.0, "all methods but RPBE": {"on_each_member's_sign": {"agree": 4, "disagree": 0}, "on_each_pair's_order": {"agree": 5, "disagree": 0, "too_close_to_tell": 1}}, "all methods": {"on_each_member's_sign": {"agree": 4, "disagree": 0}, "on_each_pair's_order": {"agree": 5, "disagree": 1}}, "r²SCAN+rVV10 against rev-vdW-DF2": {"on_each_member's_sign": {"agree": 4, "disagree": 0}, "on_each_pair's_order": {"agree": 5, "disagree": 0, "too_close_to_tell": 1}, "mean_difference": 12.5, "mean_absolute_difference_as_percent_of_the_mean_size": 2.8, "mean_absolute_difference_in_changes_between_members_as_percent_of_their_mean_size": 11.8}, "optB88-vdW against rev-vdW-DF2": {"on_each_member's_sign": {"agree": 4, "disagree": 0}, "on_each_pair's_order": {"agree": 5, "disagree": 0, "too_close_to_tell": 1}, "mean_difference": 0.0, "mean_absolute_difference_as_percent_of_the_mean_size": 2.8, "mean_absolute_difference_in_changes_between_members_as_percent_of_their_mean_size": 17.6}, "RPBE against rev-vdW-DF2": {"on_each_member's_sign": {"agree": 4, "disagree": 0}, "on_each_pair's_order": {"agree": 5, "disagree": 0, "too_close_to_tell": 1}, "mean_difference": 37.5, "mean_absolute_difference_as_percent_of_the_mean_size": 11.2, "mean_absolute_difference_in_changes_between_members_as_percent_of_their_mean_size": 52.9}}}, {"quantity": "the lowest temperature at which one dose of the precursor by itself leaves a C atom a nm² in broken ligands, in K", "methods_and_checks": ["Our own mean-field simulations of thermal ALD on one face of the film, every 25 °C from 50 to 650 °C, with rate constants from plane-wave DFT: rev-vdW-DF2's structures and vibrations, and each functional's single points. Doses are 10 Pa of the precursor for 2 s and 100 Pa of each co-reactant for 10 s. optB88-vdW is close kin to rev-vdW-DF2, and RPBE has no dispersion, which can give a molecule a false barrier to landing. The model has only the film's own surface and buries free carbon only where a quantity says so, so it can miss the decomposition that ends a real window. It assumes that by-products never return, so that an uphill cycle can run, that a dose of Si or B limits itself, and that just one layer of a compound film can react in a cycle, and mixes freely. It also assumes that H and a co-reactant's own species don't crowd the precursor's, though in DFT's layers they do. Many windows rest on that, so a note gives rev-vdW-DF2's value with shared crowding where it differs. Each cycle has its own list of steps, whose choice can change a carbon-bearing precursor's growth hundreds of times, and decide whether there is any. A full layer can jam, since a step's products need their whole size in it, which can give a false lack of growth. Growth can be very sensitive to those sizes: making one residue 7% smaller cut one cycle's a hundredfold, and giving fragments that differ only in H their own sizes, in place of one, moved some onsets by over 200 K, in several functionals alike. Growth counts as the film's where it's near its composition, the precursor doesn't go on depositing with its residues, and no one foreign solid stays favoured, with over one atom a nm² of its foreign elements on the face, through all the doses (in unlimited growth, the precursor's) of the last cycle, or of most of the last ones where they swing. One usually is after some dose, so a real film may be impure. Growth doesn't count as self-limited where a longer dose of the precursor, or of a co-reactant with Al or Zn, was found to raise the deposit steeply, to several layers. All four functionals put every checked deposition from a halide, a carbonyl or RuO4 too far uphill, by about half of its enthalpy's mean size, so a lack of growth, or etching, may be false even where they agree. This model missed our pass mark against published processes (70% of each outcome right, and temperatures within 50 K, better than guessing their median and 75% in order). So did an earlier version, whose cases guided its changes. It ran at its own doses, on flat faces, and is fitted to no case, but wasn't built blind to any. Growth counted, self-limited or not, at any temperature that the paper tried, unless one foreign solid stayed favoured. The figures are rev-vdW-DF2's. Its new cases are too few for a pass. Of 6 processes that grew the metal, it grew it in 3, but all of those are just old cases with one more dose. In 6 that grew an oxide or a nitride, it grew no metal, but nothing else either. For 7 precursors, its temperatures of decomposition were a mean 219 K from the published ones (42% of the absolute temperature; +162 K with its sign), or 120 K (23%; +40 K) if their carbon can become graphite, against 85 K for guessing their median. Many of the published ones are only upper bounds, and one is disputed. On the old cases, which are no test of the changes, it grew the metal in 19 of the 24 that did (RPBE in 4, and rev-vdW-DF2 in 2 if every adsorbate crowds every other), and wrongly in 3 of the 11 that didn't. It was off by 78 K (16%; +58 K) in 18 lowest reported temperatures of growth, against 47 K for guessing, and by 267 K (50%; +255 K) in 8 of decomposition, or 126 K (24%; +37 K) with graphite, against 86 K. Temperatures outside 50 to 650 °C count as those ends, and without graphite 9 of the 15 precursors didn't decompose below 650 °C. Most of the processes that grew the metal burn the ligands of Ru, Rh or Ir, and none confirms the model's growth from a chloride, or of a silicide or an aluminide. The model also missed our pass mark on published processes for Co, Cu, Ni, Pt, W and four nitrides, with no silicide or aluminide among them. They were listed beforehand, but the model was then changed after runs on closely related cycles, and a few weren't calculated. In rev-vdW-DF2 it grew the metal in 13 of 15 that did (7 if every adsorbate crowds every other, and 4 in RPBE), though two of those were only a Cu precursor's own decomposition. The count stayed at 13 until more of nitrogen's steps were added, which made it 14, but that came after these results had been seen, so the gain is no test. It grew the metal in just 2 of 12 more that had been set aside as poorer tests. It grew a conducting nitride in 2 of 10 that did, and only from 450 °C. Of 28 that gave an oxide, another nitride or nothing, it wrongly grew the conductor in 11 (4 with that crowding), and nothing in 14. With O₂ or O₃ as the only co-reactant, all 12 processes of Co, Cu, Ni and W really gave oxides, but it gave the metal in 7. It was off by a mean 122 K (23% of the absolute temperature; +89 K with its sign) in 11 lowest reported temperatures of growth, most of all on the nitrides, against 79 K for guessing their median. In 11 temperatures of decomposition, many only bounds and none on Cu or Ni, it was off by 264 K (51%; +264 K), or 135 K (26%; +84 K) with graphite, against 66 K. Those figures count as 650 °C the 2 that didn't grow below that, and the 7 that didn't decompose (1 with graphite)."], "members": [{"member": "NiSi(010)", "note": "Perhaps lower in rev-vdW-DF2, r²SCAN+rVV10, optB88-vdW and RPBE. With shared crowding, 348 K. Any metal from the precursor by itself grows at this compound face's rates, though it would soon cover the face, so such growth may be false. As the precursor lands, a ligand already lets go of much of its hold on the metal, so its binding includes that, and its first barriers aren't those of the whole molecule. Whether a search finds such a form is partly chance, and can make similar precursors' binding differ by over 2 eV. The precursor's carbon has no sink in the model's main runs, so any that stays shuts the face, and limits the growth by assumption. A lack of deposition by the precursor alone, or a window's upper end, is therefore no sign that it's stable. In the other limit, if its carbon can also become graphite with no barrier, which may be too easy, the precursor alone first goes on depositing at 175 °C in rev-vdW-DF2. Only bare C atoms and chains become graphite, so any other fragments can jam the face, and delay that by over 100 K. Near or below the simulated amounts of Ni*, DFT's layers rebuild the face or react, so their saturation is unsure, and a real face may go on reacting.", "rev-vdW-DF2": 323.0, "r²SCAN+rVV10": 323.0, "optB88-vdW": 323.0, "RPBE": 323.0}, {"member": "NiSi(111)", "note": "Perhaps lower in rev-vdW-DF2, r²SCAN+rVV10, optB88-vdW and RPBE. Any metal from the precursor by itself grows at this compound face's rates, though it would soon cover the face, so such growth may be false. As the precursor lands, a ligand already lets go of much of its hold on the metal, so its binding includes that, and its first barriers aren't those of the whole molecule. Whether a search finds such a form is partly chance, and can make similar precursors' binding differ by over 2 eV. The precursor's carbon has no sink in the model's main runs, so any that stays shuts the face, and limits the growth by assumption. A lack of deposition by the precursor alone, or a window's upper end, is therefore no sign that it's stable. In the other limit, if its carbon can also become graphite with no barrier, which may be too easy, the precursor alone first goes on depositing at 150 °C in rev-vdW-DF2. Only bare C atoms and chains become graphite, so any other fragments can jam the face, and delay that by over 100 K.", "rev-vdW-DF2": 323.0, "r²SCAN+rVV10": 323.0, "optB88-vdW": 323.0, "RPBE": 323.0}, {"member": "NiSi₂(111)", "note": "Perhaps lower in rev-vdW-DF2, r²SCAN+rVV10, optB88-vdW and RPBE. With shared crowding, 398 K. Any metal from the precursor by itself grows at this compound face's rates, though it would soon cover the face, so such growth may be false. As the precursor lands, a ligand already lets go of much of its hold on the metal, so its binding includes that, and its first barriers aren't those of the whole molecule. Whether a search finds such a form is partly chance, and can make similar precursors' binding differ by over 2 eV. The precursor's carbon has no sink in the model's main runs, so any that stays shuts the face, and limits the growth by assumption. A lack of deposition by the precursor alone, or a window's upper end, is therefore no sign that it's stable. In the other limit, if its carbon can also become graphite with no barrier, which may be too easy, the precursor alone first goes on depositing at 325 °C in rev-vdW-DF2. Only bare C atoms and chains become graphite, so any other fragments can jam the face, and delay that by over 100 K. Near or below the simulated amounts of Ni*, DFT's layers rebuild the face or react, so their saturation is unsure, and a real face may go on reacting.", "rev-vdW-DF2": 323.0, "r²SCAN+rVV10": 323.0, "optB88-vdW": 323.0, "RPBE": 323.0}, {"member": "δ-Ni₂Si(100)", "note": "Perhaps lower in rev-vdW-DF2, r²SCAN+rVV10, optB88-vdW and RPBE. Any metal from the precursor by itself grows at this compound face's rates, though it would soon cover the face, so such growth may be false. As the precursor lands, a ligand already lets go of much of its hold on the metal, so its binding includes that, and its first barriers aren't those of the whole molecule. Whether a search finds such a form is partly chance, and can make similar precursors' binding differ by over 2 eV. The precursor's carbon has no sink in the model's main runs, so any that stays shuts the face, and limits the growth by assumption. A lack of deposition by the precursor alone, or a window's upper end, is therefore no sign that it's stable. In the other limit, if its carbon can also become graphite with no barrier, which may be too easy, the precursor alone first goes on depositing at 50 °C in rev-vdW-DF2. Only bare C atoms and chains become graphite, so any other fragments can jam the face, and delay that by over 100 K.", "rev-vdW-DF2": 323.0, "r²SCAN+rVV10": 323.0, "optB88-vdW": 323.0, "RPBE": 323.0}], "agreement": {"margin": 25.0, "all methods but RPBE": {"on_each_member's_sign": {"agree": 4, "disagree": 0}, "on_each_pair's_order": {"agree": 0, "disagree": 0, "too_close_to_tell": 6}}, "all methods": {"on_each_member's_sign": {"agree": 4, "disagree": 0}, "on_each_pair's_order": {"agree": 0, "disagree": 0, "too_close_to_tell": 6}}, "r²SCAN+rVV10 against rev-vdW-DF2": {"on_each_member's_sign": {"agree": 4, "disagree": 0}, "on_each_pair's_order": {"agree": 0, "disagree": 0, "too_close_to_tell": 6}, "mean_difference": 0.0, "mean_absolute_difference_as_percent_of_the_mean_size": 0.0, "mean_absolute_difference_in_changes_between_members_as_percent_of_their_mean_size": null}, "optB88-vdW against rev-vdW-DF2": {"on_each_member's_sign": {"agree": 4, "disagree": 0}, "on_each_pair's_order": {"agree": 0, "disagree": 0, "too_close_to_tell": 6}, "mean_difference": 0.0, "mean_absolute_difference_as_percent_of_the_mean_size": 0.0, "mean_absolute_difference_in_changes_between_members_as_percent_of_their_mean_size": null}, "RPBE against rev-vdW-DF2": {"on_each_member's_sign": {"agree": 4, "disagree": 0}, "on_each_pair's_order": {"agree": 0, "disagree": 0, "too_close_to_tell": 6}, "mean_difference": 0.0, "mean_absolute_difference_as_percent_of_the_mean_size": 0.0, "mean_absolute_difference_in_changes_between_members_as_percent_of_their_mean_size": null}}}, {"quantity": "the lowest temperature at which the precursor by itself goes on depositing if its carbon can also become graphite with no barrier, in K", "methods_and_checks": ["Our own mean-field simulations of thermal ALD on one face of the film, every 25 °C from 50 to 650 °C, with rate constants from plane-wave DFT: rev-vdW-DF2's structures and vibrations, and each functional's single points. Doses are 10 Pa of the precursor for 2 s and 100 Pa of each co-reactant for 10 s. optB88-vdW is close kin to rev-vdW-DF2, and RPBE has no dispersion, which can give a molecule a false barrier to landing. The model has only the film's own surface and buries free carbon only where a quantity says so, so it can miss the decomposition that ends a real window. It assumes that by-products never return, so that an uphill cycle can run, that a dose of Si or B limits itself, and that just one layer of a compound film can react in a cycle, and mixes freely. It also assumes that H and a co-reactant's own species don't crowd the precursor's, though in DFT's layers they do. Many windows rest on that, so a note gives rev-vdW-DF2's value with shared crowding where it differs. Each cycle has its own list of steps, whose choice can change a carbon-bearing precursor's growth hundreds of times, and decide whether there is any. A full layer can jam, since a step's products need their whole size in it, which can give a false lack of growth. Growth can be very sensitive to those sizes: making one residue 7% smaller cut one cycle's a hundredfold, and giving fragments that differ only in H their own sizes, in place of one, moved some onsets by over 200 K, in several functionals alike. Growth counts as the film's where it's near its composition, the precursor doesn't go on depositing with its residues, and no one foreign solid stays favoured, with over one atom a nm² of its foreign elements on the face, through all the doses (in unlimited growth, the precursor's) of the last cycle, or of most of the last ones where they swing. One usually is after some dose, so a real film may be impure. Growth doesn't count as self-limited where a longer dose of the precursor, or of a co-reactant with Al or Zn, was found to raise the deposit steeply, to several layers. All four functionals put every checked deposition from a halide, a carbonyl or RuO4 too far uphill, by about half of its enthalpy's mean size, so a lack of growth, or etching, may be false even where they agree. This model missed our pass mark against published processes (70% of each outcome right, and temperatures within 50 K, better than guessing their median and 75% in order). So did an earlier version, whose cases guided its changes. It ran at its own doses, on flat faces, and is fitted to no case, but wasn't built blind to any. Growth counted, self-limited or not, at any temperature that the paper tried, unless one foreign solid stayed favoured. The figures are rev-vdW-DF2's. Its new cases are too few for a pass. Of 6 processes that grew the metal, it grew it in 3, but all of those are just old cases with one more dose. In 6 that grew an oxide or a nitride, it grew no metal, but nothing else either. For 7 precursors, its temperatures of decomposition were a mean 219 K from the published ones (42% of the absolute temperature; +162 K with its sign), or 120 K (23%; +40 K) if their carbon can become graphite, against 85 K for guessing their median. Many of the published ones are only upper bounds, and one is disputed. On the old cases, which are no test of the changes, it grew the metal in 19 of the 24 that did (RPBE in 4, and rev-vdW-DF2 in 2 if every adsorbate crowds every other), and wrongly in 3 of the 11 that didn't. It was off by 78 K (16%; +58 K) in 18 lowest reported temperatures of growth, against 47 K for guessing, and by 267 K (50%; +255 K) in 8 of decomposition, or 126 K (24%; +37 K) with graphite, against 86 K. Temperatures outside 50 to 650 °C count as those ends, and without graphite 9 of the 15 precursors didn't decompose below 650 °C. Most of the processes that grew the metal burn the ligands of Ru, Rh or Ir, and none confirms the model's growth from a chloride, or of a silicide or an aluminide. The model also missed our pass mark on published processes for Co, Cu, Ni, Pt, W and four nitrides, with no silicide or aluminide among them. They were listed beforehand, but the model was then changed after runs on closely related cycles, and a few weren't calculated. In rev-vdW-DF2 it grew the metal in 13 of 15 that did (7 if every adsorbate crowds every other, and 4 in RPBE), though two of those were only a Cu precursor's own decomposition. The count stayed at 13 until more of nitrogen's steps were added, which made it 14, but that came after these results had been seen, so the gain is no test. It grew the metal in just 2 of 12 more that had been set aside as poorer tests. It grew a conducting nitride in 2 of 10 that did, and only from 450 °C. Of 28 that gave an oxide, another nitride or nothing, it wrongly grew the conductor in 11 (4 with that crowding), and nothing in 14. With O₂ or O₃ as the only co-reactant, all 12 processes of Co, Cu, Ni and W really gave oxides, but it gave the metal in 7. It was off by a mean 122 K (23% of the absolute temperature; +89 K with its sign) in 11 lowest reported temperatures of growth, most of all on the nitrides, against 79 K for guessing their median. In 11 temperatures of decomposition, many only bounds and none on Cu or Ni, it was off by 264 K (51%; +264 K), or 135 K (26%; +84 K) with graphite, against 66 K. Those figures count as 650 °C the 2 that didn't grow below that, and the 7 that didn't decompose (1 with graphite)."], "members": [{"member": "NiSi(010)", "note": "Any metal from the precursor by itself grows at this compound face's rates, though it would soon cover the face, so such growth may be false. As the precursor lands, a ligand already lets go of much of its hold on the metal, so its binding includes that, and its first barriers aren't those of the whole molecule. Whether a search finds such a form is partly chance, and can make similar precursors' binding differ by over 2 eV. The precursor's carbon has no sink in the model's main runs, so any that stays shuts the face, and limits the growth by assumption. A lack of deposition by the precursor alone, or a window's upper end, is therefore no sign that it's stable. In the other limit, if its carbon can also become graphite with no barrier, which may be too easy, the precursor alone first goes on depositing at 175 °C in rev-vdW-DF2. Only bare C atoms and chains become graphite, so any other fragments can jam the face, and delay that by over 100 K. Near or below the simulated amounts of Ni*, DFT's layers rebuild the face or react, so their saturation is unsure, and a real face may go on reacting.", "rev-vdW-DF2": 448.0, "r²SCAN+rVV10": 473.0, "optB88-vdW": 448.0, "RPBE": 423.0}, {"member": "NiSi(111)", "note": "With shared crowding, 448 K. Any metal from the precursor by itself grows at this compound face's rates, though it would soon cover the face, so such growth may be false. As the precursor lands, a ligand already lets go of much of its hold on the metal, so its binding includes that, and its first barriers aren't those of the whole molecule. Whether a search finds such a form is partly chance, and can make similar precursors' binding differ by over 2 eV. The precursor's carbon has no sink in the model's main runs, so any that stays shuts the face, and limits the growth by assumption. A lack of deposition by the precursor alone, or a window's upper end, is therefore no sign that it's stable. In the other limit, if its carbon can also become graphite with no barrier, which may be too easy, the precursor alone first goes on depositing at 150 °C in rev-vdW-DF2. Only bare C atoms and chains become graphite, so any other fragments can jam the face, and delay that by over 100 K.", "rev-vdW-DF2": 423.0, "r²SCAN+rVV10": 423.0, "optB88-vdW": 448.0, "RPBE": 523.0}, {"member": "NiSi₂(111)", "note": "With shared crowding, 748 K. Any metal from the precursor by itself grows at this compound face's rates, though it would soon cover the face, so such growth may be false. As the precursor lands, a ligand already lets go of much of its hold on the metal, so its binding includes that, and its first barriers aren't those of the whole molecule. Whether a search finds such a form is partly chance, and can make similar precursors' binding differ by over 2 eV. The precursor's carbon has no sink in the model's main runs, so any that stays shuts the face, and limits the growth by assumption. A lack of deposition by the precursor alone, or a window's upper end, is therefore no sign that it's stable. In the other limit, if its carbon can also become graphite with no barrier, which may be too easy, the precursor alone first goes on depositing at 325 °C in rev-vdW-DF2. Only bare C atoms and chains become graphite, so any other fragments can jam the face, and delay that by over 100 K. Near or below the simulated amounts of Ni*, DFT's layers rebuild the face or react, so their saturation is unsure, and a real face may go on reacting.", "rev-vdW-DF2": 598.0, "r²SCAN+rVV10": 623.0, "optB88-vdW": 573.0, "RPBE": 673.0}, {"member": "δ-Ni₂Si(100)", "note": "Perhaps lower in rev-vdW-DF2, r²SCAN+rVV10, optB88-vdW and RPBE. Any metal from the precursor by itself grows at this compound face's rates, though it would soon cover the face, so such growth may be false. As the precursor lands, a ligand already lets go of much of its hold on the metal, so its binding includes that, and its first barriers aren't those of the whole molecule. Whether a search finds such a form is partly chance, and can make similar precursors' binding differ by over 2 eV. The precursor's carbon has no sink in the model's main runs, so any that stays shuts the face, and limits the growth by assumption. A lack of deposition by the precursor alone, or a window's upper end, is therefore no sign that it's stable. In the other limit, if its carbon can also become graphite with no barrier, which may be too easy, the precursor alone first goes on depositing at 50 °C in rev-vdW-DF2. Only bare C atoms and chains become graphite, so any other fragments can jam the face, and delay that by over 100 K.", "rev-vdW-DF2": 323.0, "r²SCAN+rVV10": 323.0, "optB88-vdW": 323.0, "RPBE": 323.0}], "agreement": {"margin": 25.0, "all methods but RPBE": {"on_each_member's_sign": {"agree": 4, "disagree": 0}, "on_each_pair's_order": {"agree": 5, "disagree": 0, "too_close_to_tell": 1}}, "all methods": {"on_each_member's_sign": {"agree": 4, "disagree": 0}, "on_each_pair's_order": {"agree": 5, "disagree": 1}}, "r²SCAN+rVV10 against rev-vdW-DF2": {"on_each_member's_sign": {"agree": 4, "disagree": 0}, "on_each_pair's_order": {"agree": 5, "disagree": 0, "too_close_to_tell": 1}, "mean_difference": 12.5, "mean_absolute_difference_as_percent_of_the_mean_size": 2.8, "mean_absolute_difference_in_changes_between_members_as_percent_of_their_mean_size": 11.8}, "optB88-vdW against rev-vdW-DF2": {"on_each_member's_sign": {"agree": 4, "disagree": 0}, "on_each_pair's_order": {"agree": 5, "disagree": 0, "too_close_to_tell": 1}, "mean_difference": 0.0, "mean_absolute_difference_as_percent_of_the_mean_size": 2.8, "mean_absolute_difference_in_changes_between_members_as_percent_of_their_mean_size": 17.6}, "RPBE against rev-vdW-DF2": {"on_each_member's_sign": {"agree": 4, "disagree": 0}, "on_each_pair's_order": {"agree": 5, "disagree": 0, "too_close_to_tell": 1}, "mean_difference": 37.5, "mean_absolute_difference_as_percent_of_the_mean_size": 11.2, "mean_absolute_difference_in_changes_between_members_as_percent_of_their_mean_size": 52.9}}}, {"quantity": "the width of the film's window of self-limited growth up to 400 °C, in K (25 for each temperature in it)", "methods_and_checks": ["Our own mean-field simulations of thermal ALD on one face of the film, every 25 °C from 50 to 650 °C, with rate constants from plane-wave DFT: rev-vdW-DF2's structures and vibrations, and each functional's single points. Doses are 10 Pa of the precursor for 2 s and 100 Pa of each co-reactant for 10 s. optB88-vdW is close kin to rev-vdW-DF2, and RPBE has no dispersion, which can give a molecule a false barrier to landing. The model has only the film's own surface and buries free carbon only where a quantity says so, so it can miss the decomposition that ends a real window. It assumes that by-products never return, so that an uphill cycle can run, that a dose of Si or B limits itself, and that just one layer of a compound film can react in a cycle, and mixes freely. It also assumes that H and a co-reactant's own species don't crowd the precursor's, though in DFT's layers they do. Many windows rest on that, so a note gives rev-vdW-DF2's value with shared crowding where it differs. Each cycle has its own list of steps, whose choice can change a carbon-bearing precursor's growth hundreds of times, and decide whether there is any. A full layer can jam, since a step's products need their whole size in it, which can give a false lack of growth. Growth can be very sensitive to those sizes: making one residue 7% smaller cut one cycle's a hundredfold, and giving fragments that differ only in H their own sizes, in place of one, moved some onsets by over 200 K, in several functionals alike. Growth counts as the film's where it's near its composition, the precursor doesn't go on depositing with its residues, and no one foreign solid stays favoured, with over one atom a nm² of its foreign elements on the face, through all the doses (in unlimited growth, the precursor's) of the last cycle, or of most of the last ones where they swing. One usually is after some dose, so a real film may be impure. Growth doesn't count as self-limited where a longer dose of the precursor, or of a co-reactant with Al or Zn, was found to raise the deposit steeply, to several layers. All four functionals put every checked deposition from a halide, a carbonyl or RuO4 too far uphill, by about half of its enthalpy's mean size, so a lack of growth, or etching, may be false even where they agree. This model missed our pass mark against published processes (70% of each outcome right, and temperatures within 50 K, better than guessing their median and 75% in order). So did an earlier version, whose cases guided its changes. It ran at its own doses, on flat faces, and is fitted to no case, but wasn't built blind to any. Growth counted, self-limited or not, at any temperature that the paper tried, unless one foreign solid stayed favoured. The figures are rev-vdW-DF2's. Its new cases are too few for a pass. Of 6 processes that grew the metal, it grew it in 3, but all of those are just old cases with one more dose. In 6 that grew an oxide or a nitride, it grew no metal, but nothing else either. For 7 precursors, its temperatures of decomposition were a mean 219 K from the published ones (42% of the absolute temperature; +162 K with its sign), or 120 K (23%; +40 K) if their carbon can become graphite, against 85 K for guessing their median. Many of the published ones are only upper bounds, and one is disputed. On the old cases, which are no test of the changes, it grew the metal in 19 of the 24 that did (RPBE in 4, and rev-vdW-DF2 in 2 if every adsorbate crowds every other), and wrongly in 3 of the 11 that didn't. It was off by 78 K (16%; +58 K) in 18 lowest reported temperatures of growth, against 47 K for guessing, and by 267 K (50%; +255 K) in 8 of decomposition, or 126 K (24%; +37 K) with graphite, against 86 K. Temperatures outside 50 to 650 °C count as those ends, and without graphite 9 of the 15 precursors didn't decompose below 650 °C. Most of the processes that grew the metal burn the ligands of Ru, Rh or Ir, and none confirms the model's growth from a chloride, or of a silicide or an aluminide. The model also missed our pass mark on published processes for Co, Cu, Ni, Pt, W and four nitrides, with no silicide or aluminide among them. They were listed beforehand, but the model was then changed after runs on closely related cycles, and a few weren't calculated. In rev-vdW-DF2 it grew the metal in 13 of 15 that did (7 if every adsorbate crowds every other, and 4 in RPBE), though two of those were only a Cu precursor's own decomposition. The count stayed at 13 until more of nitrogen's steps were added, which made it 14, but that came after these results had been seen, so the gain is no test. It grew the metal in just 2 of 12 more that had been set aside as poorer tests. It grew a conducting nitride in 2 of 10 that did, and only from 450 °C. Of 28 that gave an oxide, another nitride or nothing, it wrongly grew the conductor in 11 (4 with that crowding), and nothing in 14. With O₂ or O₃ as the only co-reactant, all 12 processes of Co, Cu, Ni and W really gave oxides, but it gave the metal in 7. It was off by a mean 122 K (23% of the absolute temperature; +89 K with its sign) in 11 lowest reported temperatures of growth, most of all on the nitrides, against 79 K for guessing their median. In 11 temperatures of decomposition, many only bounds and none on Cu or Ni, it was off by 264 K (51%; +264 K), or 135 K (26%; +84 K) with graphite, against 66 K. Those figures count as 650 °C the 2 that didn't grow below that, and the 7 that didn't decompose (1 with graphite)."], "members": [{"member": "NiSi(010)", "note": "Any metal from the precursor by itself grows at this compound face's rates, though it would soon cover the face, so such growth may be false. As the precursor lands, a ligand already lets go of much of its hold on the metal, so its binding includes that, and its first barriers aren't those of the whole molecule. Whether a search finds such a form is partly chance, and can make similar precursors' binding differ by over 2 eV. The precursor's carbon has no sink in the model's main runs, so any that stays shuts the face, and limits the growth by assumption. A lack of deposition by the precursor alone, or a window's upper end, is therefore no sign that it's stable. In the other limit, if its carbon can also become graphite with no barrier, which may be too easy, the precursor alone first goes on depositing at 175 °C in rev-vdW-DF2. Only bare C atoms and chains become graphite, so any other fragments can jam the face, and delay that by over 100 K. At 125 to 150 °C in rev-vdW-DF2 the cycles don't settle, but swing, and their mean is given. Such swings need the model's uniform layer, and may not be real. In rev-vdW-DF2 at 200 to 250 °C a dose converts or removes nearly all of the main solid in the one layer within reach, so with a deeper reach it might go on. Near or below the simulated amounts of Ni*, DFT's layers rebuild the face or react, so their saturation is unsure, and a real face may go on reacting.", "rev-vdW-DF2": 0.0, "r²SCAN+rVV10": 0.0, "optB88-vdW": 0.0, "RPBE": 0.0}, {"member": "NiSi(111)", "note": "Any metal from the precursor by itself grows at this compound face's rates, though it would soon cover the face, so such growth may be false. As the precursor lands, a ligand already lets go of much of its hold on the metal, so its binding includes that, and its first barriers aren't those of the whole molecule. Whether a search finds such a form is partly chance, and can make similar precursors' binding differ by over 2 eV. The precursor's carbon has no sink in the model's main runs, so any that stays shuts the face, and limits the growth by assumption. A lack of deposition by the precursor alone, or a window's upper end, is therefore no sign that it's stable. In the other limit, if its carbon can also become graphite with no barrier, which may be too easy, the precursor alone first goes on depositing at 150 °C in rev-vdW-DF2. Only bare C atoms and chains become graphite, so any other fragments can jam the face, and delay that by over 100 K. Growth counts as self-limited at 425 °C in r²SCAN+rVV10, though it's unlimited at a lower temperature. Only thresholds tell the two apart, so it may still rise in step with the dose. ", "rev-vdW-DF2": 0.0, "r²SCAN+rVV10": 0.0, "optB88-vdW": 0.0, "RPBE": 0.0}, {"member": "NiSi₂(111)", "note": "With shared crowding, 25 K. Any metal from the precursor by itself grows at this compound face's rates, though it would soon cover the face, so such growth may be false. As the precursor lands, a ligand already lets go of much of its hold on the metal, so its binding includes that, and its first barriers aren't those of the whole molecule. Whether a search finds such a form is partly chance, and can make similar precursors' binding differ by over 2 eV. The precursor's carbon has no sink in the model's main runs, so any that stays shuts the face, and limits the growth by assumption. A lack of deposition by the precursor alone, or a window's upper end, is therefore no sign that it's stable. In the other limit, if its carbon can also become graphite with no barrier, which may be too easy, the precursor alone first goes on depositing at 325 °C in rev-vdW-DF2. Only bare C atoms and chains become graphite, so any other fragments can jam the face, and delay that by over 100 K. In rev-vdW-DF2 at 225 and 325 to 400 °C a dose converts or removes nearly all of the main solid in the one layer within reach, so with a deeper reach it might go on. Near or below the simulated amounts of Ni* and Cl*, DFT's layers rebuild the face or react, so their saturation is unsure, and a real face may go on reacting.", "rev-vdW-DF2": 0.0, "r²SCAN+rVV10": 0.0, "optB88-vdW": 0.0, "RPBE": 0.0}, {"member": "δ-Ni₂Si(100)", "note": "Any metal from the precursor by itself grows at this compound face's rates, though it would soon cover the face, so such growth may be false. As the precursor lands, a ligand already lets go of much of its hold on the metal, so its binding includes that, and its first barriers aren't those of the whole molecule. Whether a search finds such a form is partly chance, and can make similar precursors' binding differ by over 2 eV. The precursor's carbon has no sink in the model's main runs, so any that stays shuts the face, and limits the growth by assumption. A lack of deposition by the precursor alone, or a window's upper end, is therefore no sign that it's stable. In the other limit, if its carbon can also become graphite with no barrier, which may be too easy, the precursor alone first goes on depositing at 50 °C in rev-vdW-DF2. Only bare C atoms and chains become graphite, so any other fragments can jam the face, and delay that by over 100 K. Near or below the simulated amounts of Si* and SiCl*, DFT's layers rebuild the face or react, so their saturation is unsure, and a real face may go on reacting.", "rev-vdW-DF2": 0.0, "r²SCAN+rVV10": 0.0, "optB88-vdW": 0.0, "RPBE": 0.0}], "agreement": {"margin": 25.0, "all methods but RPBE": {"on_each_member's_sign": {"agree": 0, "disagree": 0, "too_close_to_tell": 4}, "on_each_pair's_order": {"agree": 0, "disagree": 0, "too_close_to_tell": 6}}, "all methods": {"on_each_member's_sign": {"agree": 0, "disagree": 0, "too_close_to_tell": 4}, "on_each_pair's_order": {"agree": 0, "disagree": 0, "too_close_to_tell": 6}}, "r²SCAN+rVV10 against rev-vdW-DF2": {"on_each_member's_sign": {"agree": 0, "disagree": 0, "too_close_to_tell": 4}, "on_each_pair's_order": {"agree": 0, "disagree": 0, "too_close_to_tell": 6}, "mean_difference": 0.0, "mean_absolute_difference_as_percent_of_the_mean_size": null, "mean_absolute_difference_in_changes_between_members_as_percent_of_their_mean_size": null}, "optB88-vdW against rev-vdW-DF2": {"on_each_member's_sign": {"agree": 0, "disagree": 0, "too_close_to_tell": 4}, "on_each_pair's_order": {"agree": 0, "disagree": 0, "too_close_to_tell": 6}, "mean_difference": 0.0, "mean_absolute_difference_as_percent_of_the_mean_size": null, "mean_absolute_difference_in_changes_between_members_as_percent_of_their_mean_size": null}, "RPBE against rev-vdW-DF2": {"on_each_member's_sign": {"agree": 0, "disagree": 0, "too_close_to_tell": 4}, "on_each_pair's_order": {"agree": 0, "disagree": 0, "too_close_to_tell": 6}, "mean_difference": 0.0, "mean_absolute_difference_as_percent_of_the_mean_size": null, "mean_absolute_difference_in_changes_between_members_as_percent_of_their_mean_size": null}}}]}